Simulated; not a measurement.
{"subject": "Segregation of Al to the Σ9 (114)[1-10] symmetric tilt boundary of Cu (fcc)", "series": ["Guests at the Σ9 (114)[1-10] symmetric tilt boundary of Cu (fcc), in which the guest changes", "Al at the grain boundaries of Cu (fcc), in which the boundary changes", "Al at the Σ9 (114)[1-10] symmetric tilt boundary of fcc metals, in which the host changes"], "method": "Plane-wave PAW r²SCAN, at a cutoff of 450 eV, with no spin–orbit coupling, zero-point energy or entropy. The periodic cell has 216 sites and one guest for every 1.08 nm² of the boundary, 10.1 Å from its images. Its size is fixed, and its second boundary, whose atoms are held, is 11.5 Å away. The learned potential PET-MAD proposed forms at the boundary from 24 starts. r²SCAN relaxed 7 of those forms, mostly the likeliest to be lowest. The perfect crystal, in a cell of 108 sites, was searched likewise. The starts had the guest both on sites and in holes, and an atom that it replaces goes to the perfect crystal. A guest beside a vacancy wasn't tried, and a large one may lie lower there. Relaxations ran to 0.015 eV/Å, looser than the program's default, on 4 k-points with a Gaussian smearing of 0.25 eV. Each energy is a single point on 24 k-points, at a smearing of 0.15 eV, with a search for lower electronic states, extrapolated to no smearing. In those the program solves a few k-points and interpolates to the rest, which isn't its default, and the search's trials take a coarser mesh. The other cells' meshes are about as dense. The other methods are such single points on r²SCAN's lowest structures, scaled to their own volume of Cu: PBEsol (360 eV, lengths × 0.9964) and RPBE (360 eV, lengths × 1.0269). Neighbours are an element's atoms up to 1.25 times as far as its nearest. A segregation energy is a form's energy less that of the guest's lowest form in the perfect crystal, so a negative one means that the boundary binds it. Whether the guest would dissolve or precipitate isn't tested.", "known_errors": "In our tests on 14 cases in metals, twice the area moved the lowest segregation energy by 0.04 eV on average (6% of the mean size, and at most 0.20 eV), and the change in the work of separation by 0.05 eV on average (5% of the mean size, and at most 0.39 eV). Harder searches on other potentials found a form over 0.05 eV lower, in the bulk or at the boundary, in none of 40 random cases, and on the faces in 1 of 40.", "lab_check": "This sort missed its lab check, of segregation energies in metals. Differences between guests' enthalpies in one metal were off by 0.43 eV, or 139% of their measured size. The median of three of our higher-energy boundaries stood for a polycrystal. Ours is the lowest site's energy at 0 K, while a measurement is made hot, and averages over many sites.", "clean_boundary": {"method": "r²SCAN", "crystal": "fcc", "sigma": 9, "disorientation_deg": 38.94, "energy_J_m2": 0.664, "excess_volume_A": 0.12, "work_of_separation_J_m2": 3.12, "roomiest_hole_radius_A": 1.9, "roomiest_hole_radius_in_the_bulk_A": 1.79, "repeat_in_coincidence_cells": 1, "found_by": "A search of 12,279 trials on interatomic potentials, ranked by the learned PET-MAD, varied the grains' slide, the boundary's number of atoms and its repeat, at the crystal's composition. r²SCAN relaxed the lowest candidates, and this is the lowest of those that ended soundly, or the simplest that ties with it."}, "in_the_perfect_crystal": [{"form": "in place of Cu", "r²SCAN": {"site_without_the_guest": {"neighbours": "12 Cu at a mean 2.53 Å", "Voronoi_volume_A3": 11.4}, "guest_to_neighbours_A": {"Cu": [2.54, 2.54, 2.54, 2.54, 2.54, 2.54, 2.54, 2.54, 2.54, 2.54, 2.55, 2.55]}, "guest_Voronoi_volume_A3": 11.7, "largest_move_of_the_host_A": 0.02, "guest_Bader_charge_e": 1.75}}], "at_the_boundary": [{"form": "in place of Cu, 2.0 Å from the plane (the roomiest site)", "such_places_per_nm2": 7.37, "r²SCAN": {"site_without_the_guest": {"neighbours": "13 Cu at a mean 2.64 Å", "Voronoi_volume_A3": 12.6}, "guest_to_neighbours_A": {"Cu": [2.55, 2.55, 2.64, 2.65, 2.66, 2.66, 2.66, 2.66, 2.68, 2.68, 2.69, 2.69, 2.73]}, "guest_Voronoi_volume_A3": 12.8, "largest_move_of_the_host_A": 0.03, "guest_Bader_charge_e": 1.46, "segregation_energy_eV": -0.09}}, {"form": "in place of Cu, on the plane", "such_places_per_nm2": 7.37, "r²SCAN": {"site_without_the_guest": {"neighbours": "12 Cu at a mean 2.54 Å", "Voronoi_volume_A3": 11.5}, "guest_to_neighbours_A": {"Cu": [2.45, 2.45, 2.48, 2.49, 2.54, 2.54, 2.55, 2.55, 2.64, 2.65, 2.65, 2.65]}, "guest_Voronoi_volume_A3": 11.7, "largest_move_of_the_host_A": 0.03, "guest_Bader_charge_e": 1.75, "segregation_energy_eV": -0.02}}, {"form": "in place of Cu, 3.6 Å from the plane", "such_places_per_nm2": 7.37, "r²SCAN": {"site_without_the_guest": {"neighbours": "12 Cu at a mean 2.56 Å", "Voronoi_volume_A3": 11.7}, "guest_to_neighbours_A": {"Cu": [2.43, 2.52, 2.53, 2.53, 2.55, 2.55, 2.6, 2.6, 2.63, 2.63, 2.66, 2.66]}, "guest_Voronoi_volume_A3": 12.0, "largest_move_of_the_host_A": 0.03, "guest_Bader_charge_e": 1.66, "segregation_energy_eV": -0.01}}, {"form": "in place of Cu, 1.0 Å from the plane", "such_places_per_nm2": 7.37, "r²SCAN": {"site_without_the_guest": {"neighbours": "12 Cu at a mean 2.55 Å", "Voronoi_volume_A3": 11.6}, "guest_to_neighbours_A": {"Cu": [2.45, 2.45, 2.46, 2.52, 2.52, 2.54, 2.54, 2.65, 2.65, 2.67, 2.67, 2.67]}, "guest_Voronoi_volume_A3": 11.9, "largest_move_of_the_host_A": 0.04, "guest_Bader_charge_e": 1.71, "segregation_energy_eV": 0.0}}, {"form": "in place of Cu, 1.6 Å from the plane (the tightest site)", "such_places_per_nm2": 7.37, "r²SCAN": {"site_without_the_guest": {"neighbours": "12 Cu at a mean 2.52 Å", "Voronoi_volume_A3": 11.3}, "guest_to_neighbours_A": {"Cu": [2.45, 2.45, 2.5, 2.51, 2.53, 2.53, 2.54, 2.54, 2.56, 2.56, 2.64, 2.68]}, "guest_Voronoi_volume_A3": 11.6, "largest_move_of_the_host_A": 0.04, "guest_Bader_charge_e": 1.77, "segregation_energy_eV": 0.03}}, {"form": "in place of Cu, 3.2 Å from the plane", "such_places_per_nm2": 7.37, "r²SCAN": {"site_without_the_guest": {"neighbours": "12 Cu at a mean 2.53 Å", "Voronoi_volume_A3": 11.4}, "guest_to_neighbours_A": {"Cu": [2.5, 2.5, 2.51, 2.52, 2.53, 2.53, 2.53, 2.54, 2.54, 2.54, 2.62, 2.67]}, "guest_Voronoi_volume_A3": 11.6, "largest_move_of_the_host_A": 0.04, "guest_Bader_charge_e": 1.76, "segregation_energy_eV": 0.03}}], "lowest_form": {"segregation_energy_eV": {"r²SCAN": -0.09, "PBEsol": -0.11, "RPBE": -0.03}, "agreement": "In r²SCAN and PBEsol the boundary binds the guest. In RPBE the value is within 0.05 eV of zero. They span 0.08 eV, or 73% of the largest."}, "cohesion": {"method": "The cell is parted at the weakest cut that was found for the clean boundary (others may be as weak) by 13 Å of vacuum, with a dipole correction, and relaxed. The change in the work of separation is the guest's energy on the faces less that in its lowest form at the boundary (Rice and Wang's measure), so a positive one strengthens it and a negative one embrittles it. This is ideal brittle parting, with no plasticity, and it matters only as far as the guest gathers there. r²SCAN relaxed 4 of the potential's forms on the faces.", "lab_check": "This sort passed its lab check, of the sign of a guest's effect on cohesion in metals. Most of those measurements are loose, and the size of the change is unchecked.", "with_the_guest_in_its_lowest_form_on_or_just_under_either_face": {"form": "in place of Cu, 2.0 Å beneath the outermost plane of a face, though open to the vacuum", "r²SCAN": {"site_without_the_guest": {"neighbours": "10 Cu at a mean 2.57 Å"}, "guest_to_neighbours_A": {"Cu": [2.54, 2.54, 2.57, 2.57, 2.6, 2.61, 2.61, 2.65, 2.69, 2.7]}, "largest_move_of_the_host_A": 0.05, "guest_Bader_charge_e": 1.34, "change_in_work_function_eV": 0.01, "segregation_energy_eV": -0.17}, "change_in_work_of_separation_eV_per_guest": {"r²SCAN": -0.08, "PBEsol": -0.08, "RPBE": -0.01}, "at_this_coverage": {"r²SCAN": {"J_m2": -0.01, "percent_of_the_clean_work": -0.4}}, "agreement": "In r²SCAN and PBEsol it lowers the work of separation of the boundary. In RPBE the value is within 0.05 eV of zero. They span 0.07 eV, or 88% of the largest."}, "with_the_guest_left_where_that_cut_finds_it": "the same form"}, "structure": {"about": "The lowest form at the boundary, relaxed in r²SCAN, in Å, from the guest outwards. The boundary is normal to z.", "cell": [[10.113, 0.0, 0.0], [5.057, 10.727, 0.0], [0.0, 0.0, 22.992]], "atoms": "Al 0.00 0.00 0.00; Cu 2.55 0.00 -0.01; Cu -2.55 0.00 -0.01; Cu 0.00 -2.37 -1.16; Cu 0.00 2.62 0.42; Cu -1.27 -2.11 1.00; Cu 1.27 -2.11 1.00; Cu 1.27 1.24 1.99; Cu -1.27 1.24 1.98; Cu 1.27 1.75 -1.58; Cu -1.27 1.75 -1.58; Cu 1.27 -0.55 -2.31; Cu -1.27 -0.55 -2.31; Cu 0.00 -0.79 2.61; Cu 2.53 -2.36 -1.15; Cu -2.53 -2.35 -1.15; Cu 2.53 2.61 0.42; Cu -2.53 2.61 0.42; Cu 2.53 -0.79 2.61; Cu -2.53 -0.79 2.61; Cu 0.00 1.17 -3.75; Cu 0.00 1.11 4.16; Cu -3.80 -2.11 1.00; Cu 3.79 1.23 1.98; Cu 3.80 -2.11 1.00; Cu -3.80 1.23 1.98; Cu 1.26 -4.27 -0.14; Cu -1.27 -4.27 -0.14; Cu 0.00 3.27 3.03; Cu 3.80 1.74 -1.58; Cu -3.80 1.74 -1.58; Cu 3.79 -0.55 -2.31; Cu -3.80 -0.55 -2.31; Cu 1.26 4.18 -1.02; Cu -1.27 4.18 -1.02; Cu 1.26 -2.92 -3.25; Cu -1.27 -2.92 -3.25; Cu -0.01 -1.14 -4.45; Cu -0.01 3.48 -3.04; Cu 0.00 -4.15 2.04; Cu 2.53 1.17 -3.75; Cu -2.53 1.17 -3.75; Cu 1.26 -2.75 3.59; Cu -1.27 -2.75 3.59; Cu 1.26 4.57 1.40; Cu -1.27 4.57 1.40; Cu 2.53 1.10 4.16; Cu -2.53 1.10 4.16; Cu 5.06 0.00 0.00; Cu 2.53 3.27 3.03; Cu -2.53 3.27 3.03; Cu 0.00 -1.19 5.03; Cu 2.52 -1.14 -4.45; Cu -2.53 -1.14 -4.45; Cu 2.52 3.48 -3.04; Cu 0.00 -4.78 -2.22; Cu -2.53 3.48 -3.04; Cu 2.53 -4.15 2.05; Cu -2.53 -4.15 2.05; Cu -5.06 -2.35 -1.15; Cu 5.05 2.60 0.42; Cu -3.80 -4.26 -0.14; Cu 3.79 4.17 -1.02; Cu -5.06 -0.79 2.61; Cu 2.52 -1.19 5.03; Cu -2.53 -1.19 5.03; Cu -3.80 -2.92 -3.24; Cu 2.53 -4.78 -2.22; Cu -2.53 -4.78 -2.22; Cu -3.80 -2.75 3.59; Cu 1.26 2.88 -5.19; Cu -1.27 2.88 -5.19; Cu 1.26 0.59 -5.92; Cu -1.27 0.59 -5.92; Cu 3.79 4.56 1.40; Cu 1.26 3.02 5.17; Cu -1.27 3.02 5.17; Cu 1.26 0.59 6.23; Cu -1.27 0.59 6.24; Cu -0.01 -3.62 -5.27; Cu 5.05 1.17 -3.75; Cu 5.06 1.10 4.16; Cu 0.00 -3.62 5.58; Cu 5.05 3.27 3.03; Cu 1.26 -5.36 4.02; Cu -1.27 -5.36 4.02; Cu -5.06 -1.14 -4.45; Cu 1.26 -1.84 -6.47; Cu -1.27 -1.84 -6.47; Cu 5.05 3.48 -3.04; Cu -5.06 -4.15 2.05; Cu 2.52 -3.62 -5.27; Cu 1.26 5.26 -4.24; Cu -1.27 5.26 -4.24; Cu -2.54 -3.62 -5.27; Cu 3.79 2.88 -5.19; Cu 3.78 0.59 -5.92; Cu -3.80 0.59 -5.92; Cu 3.79 3.02 5.17; Cu 2.53 -3.62 5.58; Cu -2.53 -3.62 5.58; Cu -5.06 -1.19 5.03; Cu -5.06 -4.77 -2.22; Cu 3.79 0.59 6.23; Cu -3.80 0.59 6.24; Cu 1.26 -1.89 7.05; Cu -1.27 -1.89 7.05; Cu -6.32 -4.26 -0.14; Cu 6.32 4.17 -1.02; Cu -0.01 2.44 7.26; Cu -6.33 -2.92 -3.25; Cu -3.80 -5.36 4.03; Cu 3.79 -1.84 -6.47; Cu -3.80 -1.84 -6.47; Cu 3.79 5.26 -4.24; Cu -6.32 -2.75 3.59; Cu -0.01 2.33 -7.48; Cu -0.01 4.69 -6.33; Cu -0.01 -0.28 -7.91; Cu 6.32 4.56 1.40; Cu 0.00 4.82 6.32; Cu 2.52 2.44 7.26; Cu -2.53 2.44 7.26; Cu -5.06 -3.61 -5.27; Cu 3.79 -1.88 7.05; Cu -3.80 -1.89 7.05; Cu 2.52 2.33 -7.48; Cu -2.54 2.33 -7.48; Cu -0.01 -0.11 8.26; Cu 2.52 4.69 -6.33; Cu -2.54 4.69 -6.33; Cu 2.52 -0.28 -7.91; Cu -2.54 -0.28 -7.91; Cu 2.52 4.82 6.32; Cu -2.53 4.82 6.32; Cu -5.06 -3.62 5.58; Cu 1.26 -4.13 -7.35; Cu -1.27 -4.13 -7.35; Cu 2.52 -0.11 8.26; Cu -2.53 -0.11 8.26; Cu 6.31 2.88 -5.19; Cu 6.32 3.02 5.17; Cu 1.26 -4.19 7.75; Cu -1.27 -4.20 7.75; Cu 5.05 2.44 7.26; Cu -6.32 -5.36 4.03; Cu -3.80 -4.13 -7.35; Cu 6.32 5.26 -4.24; Cu 1.26 -2.24 -8.89; Cu -1.27 -2.24 -8.89; Cu 5.05 2.33 -7.48; Cu 5.05 4.69 -6.33; Cu -5.06 -0.28 -7.91; Cu 5.05 4.82 6.32; Cu 1.25 1.75 9.28; Cu -0.01 -2.48 9.20; Cu -1.27 1.75 9.28; Cu 1.26 4.22 8.46; Cu -1.27 4.22 8.46; Cu -3.80 -4.20 7.75; Cu 1.26 1.11 -9.45; Cu -1.27 1.11 -9.45; Cu 1.26 4.43 -8.47; Cu -1.27 4.43 -8.47; Cu -5.06 -0.11 8.26; Cu 2.52 -2.48 9.20; Cu -2.54 -2.48 9.20; Cu 3.78 -2.24 -8.89; Cu -3.80 -2.24 -8.89; Cu 3.78 1.75 9.28; Cu -3.80 1.75 9.28; Cu 3.78 4.22 8.46; Cu 3.78 1.11 -9.45; Cu -3.80 1.11 -9.45; Cu 3.78 4.43 -8.47; Cu -0.01 -4.25 -9.53; Cu 1.26 -0.68 10.34; Cu -1.27 -0.68 10.34; Cu -6.33 -4.13 -7.35; Cu -0.01 -0.93 -10.51; Cu -0.01 3.13 -10.10; Cu 2.52 -4.25 -9.53; Cu -2.54 -4.25 -9.53; Cu -5.06 -2.48 9.20; Cu 2.52 -0.93 -10.51; Cu -2.54 -0.93 -10.51; Cu -6.33 -4.19 7.75; Cu 2.52 3.13 -10.10; Cu -2.54 3.13 -10.10; Cu -0.01 -4.77 9.93; Cu 3.78 -0.68 10.34; Cu -3.80 -0.68 10.34; Cu -0.01 3.52 10.47; Cu 2.52 -4.77 9.92; Cu -2.54 -4.77 9.92; Cu 2.52 3.52 10.47; Cu -2.54 3.52 10.47; Cu 6.31 4.22 8.46; Cu -0.01 1.23 11.36; Cu 6.31 4.43 -8.47; Cu -5.06 -4.25 -9.53; Cu 2.52 1.23 11.36; Cu -2.54 1.23 11.36; Cu -5.06 -0.93 -10.51; Cu 5.05 3.13 -10.10; Cu 1.26 -3.03 11.49; Cu -1.27 -3.03 11.49; Cu -5.06 -4.77 9.92; Cu 5.05 3.52 10.47; Cu 1.26 5.09 -11.08; Cu -1.27 5.09 -11.08; Cu -3.80 -3.03 11.49; Cu 5.05 1.23 11.36; Cu 3.78 5.09 -11.08; Cu -6.33 -3.03 11.49; Cu 6.31 5.09 -11.08"}, "run_times": ["relaxations with the learned potential PET-MAD, which propose the guest's sites, 3 runs (108 to 216 atoms): 103 to 417 s each on 16 vCPUs (AMD EPYC, Intel Xeon).", "r²SCAN relaxation, 4 runs (108 to 109 atoms): 95 to 259 s each on 8 vCPUs (AMD EPYC).", "r²SCAN single point, with a search for lower electronic states, in the DFT code (108 atoms): 354 s on 16 vCPUs (AMD EPYC).", "r²SCAN single point, with a search for lower electronic states, in the DFT code, 11 runs (108 to 216 atoms): 31 to 98 s each on one H200.", "PBEsol stresses of the perfect crystal, for its lattice, in the DFT code (1 atoms): 4 s on 16 vCPUs (AMD EPYC).", "PBEsol single point, with a search for lower electronic states, in the DFT code, 2 runs (108 atoms): 319 to 424 s each on 8 vCPUs (AMD EPYC).", "RPBE stresses of the perfect crystal, for its lattice, in the DFT code (1 atoms): 5 s on 16 vCPUs (AMD EPYC).", "RPBE single point, with a search for lower electronic states, in the DFT code, 2 runs (108 atoms): 466 to 614 s each on 8 vCPUs (AMD EPYC).", "r²SCAN relaxation, 8 runs (216 atoms): 250 to 308 s each on 16 vCPUs (AMD EPYC, Intel Xeon).", "r²SCAN relaxation, 7 runs (216 atoms): 12 to 22 s each on one H200.", "PBEsol single point, with a search for lower electronic states, in the DFT code, 4 runs (216 atoms): 36 to 48 s each on one H200.", "RPBE single point, with a search for lower electronic states, in the DFT code, 4 runs (216 atoms): 32 to 42 s each on one H200."]}